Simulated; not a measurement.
{"formula": "CmH2Cl", "space_group": "P-3m1", "property": "Bader charges", "method": {"name": "r²SCAN+rVV10, with Bader's analysis of the density", "program": "our DFT code", "known_error": "In our tests on over 100 crystals, our DFT code's and VASP's mean charges of an element differed by 0.01 e in the median, and by about 0.3 e at most, in perchlorates, where our DFT code's match a calculation with all the electrons."}, "notes": ["A Bader charge is not an oxidation state: in a salt it's usually smaller, and in an alloy it also counts how the atoms share the space.", "Our own script averages the atoms' charges, and gives any maximum of the density on a bond between two like atoms of a non-metal or metalloid to those atoms.", "The values leave out spin–orbit coupling.", "The remaining notes are on the crystal's structure and ground state.", "Nearly all the compounds of Cm from which the hull is built are copies of like elements' compounds, so a missing competing phase is likelier than usual.", "The gap in r²SCAN+rVV10 is typically 20 to 30% too narrow, by our tests.", "r²SCAN+rVV10 can choose the wrong magnetic order, or give one to a crystal that really has none."], "values": {"mean_charges_e": {"Cm": 1.85, "H": -0.59, "Cl": -0.68}, "mean_basin_volumes_Å3": {"Cm": 17.9, "H": 7.3, "Cl": 28.7}}, "structure": {"cell": {"a": 3.795, "c": 9.836}, "sites": [["Cm", "2d", "1/3", "2/3", 0.1675], ["H", "2c", 0, 0, 0.1434], ["H", "2d", "1/3", "2/3", 0.9377], ["Cl", "2d", "1/3", "2/3", 0.65]], "relaxed_in": "r²SCAN+rVV10", "starting_structure": "a guess, made by putting other elements into another crystal's structure, with its cell estimated from like compounds, by learned potentials and a fit to DFT's volumes"}, "ground_state": {"method": "r²SCAN+rVV10", "program": "our DFT code", "energy_above_hull_meV_per_atom": 0, "magnetic_order": "antiferromagnetic"}, "run_times": {"this_property": ["Our DFT code, r²SCAN+rVV10 single point with Bader charges (16 atoms, 200 k-points, spin-polarised): 24 s on 16 vCPUs (Intel Xeon)."]}}